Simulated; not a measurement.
{"series": "The 180° wall on (010), with the tetragonal pattern reversed and the polar layers in register, which is locally Pbca, moving so that the threefold oxygens pass through the cations' plane, into the next tetrahedron along c, in Hf₀.₅Zr₀.₅O₂ (ordered, in planes that alternate along c), with a vacancy of O, with a charge of +2, at (0.25, 0.25, 0.25) of the non-polar parent's cell", "what_changes": "the biaxial strain", "about": "These values are gathered from the members' own records, and the series may have further members that aren't given here. A pair of members is compared in the methods that have both. The methods disagree on it if two put it in opposite orders, each by more than any stated margin, and it's otherwise too close to tell if one is within that margin. Signs are counted likewise. A percentage is null where the mean size is within the margin. Agreement between methods doesn't show that they're right.", "quantities": [{"quantity": "the defect's binding energy to the wall, in eV", "methods_and_checks": ["Plane-wave PAW DFT at 0 K in the DFT code. The structures are r²SCAN+rVV10's, and the other methods are single points on those, scaled to their own lattices. No measured binding energy was found. In cells of 1.5 to 2.25 times the area, those of 54 cases in wurtzites changed on average by 7% of their mean size (one more took another form), three in PbTiO₃ by 27% and nine in HfO₂ by 23%."], "members": [{"member": "0%", "r²SCAN": 0.0}, {"member": "+1%", "r²SCAN": 0.003, "HSE06": 0.004}]}, {"quantity": "the barrier of the step through the defect, as the mean of its two directions, less the clean wall's, in eV", "methods_and_checks": ["Plane-wave PAW DFT at 0 K in the DFT code. The structures are r²SCAN+rVV10's, and the other methods are single points on those, scaled to their own lattices. These barriers are for a periodic cell, and none has been checked against a measurement. In AlN eight defects' effects on one changed by 100% of their mean size, on average, in a cell of twice the area."], "members": [{"member": "0%", "r²SCAN+rVV10": 0.491, "r²SCAN": 0.504, "PBEsol": 0.429, "LDA": 0.411, "HSE06": 0.514}, {"member": "+1%", "r²SCAN+rVV10": 0.457, "r²SCAN": 0.47, "PBEsol": 0.396, "LDA": 0.373, "HSE06": 0.474}], "agreement": {"margin": 0.02, "all methods": {"on_each_member's_sign": {"agree": 2, "disagree": 0}, "on_each_pair's_order": {"agree": 1, "disagree": 0}}, "r²SCAN against r²SCAN+rVV10": {"on_each_member's_sign": {"agree": 2, "disagree": 0}, "on_each_pair's_order": {"agree": 1, "disagree": 0}, "mean_difference": 0.013, "mean_absolute_difference_as_percent_of_the_mean_size": 2.7, "mean_absolute_difference_in_changes_between_members_as_percent_of_their_mean_size": 0.0}, "PBEsol against r²SCAN+rVV10": {"on_each_member's_sign": {"agree": 2, "disagree": 0}, "on_each_pair's_order": {"agree": 1, "disagree": 0}, "mean_difference": -0.0615, "mean_absolute_difference_as_percent_of_the_mean_size": 13.0, "mean_absolute_difference_in_changes_between_members_as_percent_of_their_mean_size": 2.9}, "LDA against r²SCAN+rVV10": {"on_each_member's_sign": {"agree": 2, "disagree": 0}, "on_each_pair's_order": {"agree": 1, "disagree": 0}, "mean_difference": -0.082, "mean_absolute_difference_as_percent_of_the_mean_size": 17.3, "mean_absolute_difference_in_changes_between_members_as_percent_of_their_mean_size": 11.8}, "HSE06 against r²SCAN+rVV10": {"on_each_member's_sign": {"agree": 2, "disagree": 0}, "on_each_pair's_order": {"agree": 1, "disagree": 0}, "mean_difference": 0.02, "mean_absolute_difference_as_percent_of_the_mean_size": 4.2, "mean_absolute_difference_in_changes_between_members_as_percent_of_their_mean_size": 17.6}}}, {"quantity": "the highest climb to pass the defect, in the harder direction, less the clean wall's barrier, in eV", "methods_and_checks": ["Plane-wave PAW DFT at 0 K in the DFT code. The structures are r²SCAN+rVV10's, and the other methods are single points on those, scaled to their own lattices. These barriers are for a periodic cell, and none has been checked against a measurement. In AlN eight defects' effects on one changed by 100% of their mean size, on average, in a cell of twice the area."], "members": [{"member": "0%", "r²SCAN+rVV10": 0.568, "r²SCAN": 0.58, "PBEsol": 0.512, "LDA": 0.506, "HSE06": 0.602}, {"member": "+1%", "r²SCAN+rVV10": 0.517, "r²SCAN": 0.532, "PBEsol": 0.462, "LDA": 0.446, "HSE06": 0.544}], "agreement": {"margin": 0.02, "all methods": {"on_each_member's_sign": {"agree": 2, "disagree": 0}, "on_each_pair's_order": {"agree": 1, "disagree": 0}}, "r²SCAN against r²SCAN+rVV10": {"on_each_member's_sign": {"agree": 2, "disagree": 0}, "on_each_pair's_order": {"agree": 1, "disagree": 0}, "mean_difference": 0.0135, "mean_absolute_difference_as_percent_of_the_mean_size": 2.5, "mean_absolute_difference_in_changes_between_members_as_percent_of_their_mean_size": 5.9}, "PBEsol against r²SCAN+rVV10": {"on_each_member's_sign": {"agree": 2, "disagree": 0}, "on_each_pair's_order": {"agree": 1, "disagree": 0}, "mean_difference": -0.0555, "mean_absolute_difference_as_percent_of_the_mean_size": 10.2, "mean_absolute_difference_in_changes_between_members_as_percent_of_their_mean_size": 2.0}, "LDA against r²SCAN+rVV10": {"on_each_member's_sign": {"agree": 2, "disagree": 0}, "on_each_pair's_order": {"agree": 1, "disagree": 0}, "mean_difference": -0.0665, "mean_absolute_difference_as_percent_of_the_mean_size": 12.3, "mean_absolute_difference_in_changes_between_members_as_percent_of_their_mean_size": 17.6}, "HSE06 against r²SCAN+rVV10": {"on_each_member's_sign": {"agree": 2, "disagree": 0}, "on_each_pair's_order": {"agree": 1, "disagree": 0}, "mean_difference": 0.0305, "mean_absolute_difference_as_percent_of_the_mean_size": 5.6, "mean_absolute_difference_in_changes_between_members_as_percent_of_their_mean_size": 13.7}}}]}